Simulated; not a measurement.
{"formula": "Sc2RuSn2", "space_group": "C2/m", "property": "Bader charges", "method": {"name": "r²SCAN, with Bader's analysis of the density", "program": "our DFT code", "known_error": "In our tests on over 100 crystals, our DFT code's and VASP's mean charges of an element differed by 0.01 e in the median, and by about 0.3 e at most, in perchlorates, where our DFT code's match a calculation with all the electrons."}, "notes": ["Sites are numbered by element in the order of the structure's list, and are given only where an element's atoms differ by 0.05 e or more.", "A Bader charge is not an oxidation state: in a salt it's usually smaller, and in an alloy it also counts how the atoms share the space.", "Our own script averages the atoms' charges, and gives any maximum of the density on a bond between two like atoms of a non-metal or metalloid to those atoms.", "Electrons between the atoms, as in an electride, count as an atom's unless the density has a maximum there.", "The values leave out spin–orbit coupling."], "values": {"mean_charges_e": {"Sc": 1.53, "Ru": -1.53, "Sn": -0.76}, "charges_of_unlike_sites_e": {"Sn1": -0.33, "Sn2": -1.2}, "mean_basin_volumes_Å3": {"Sc": 12.5, "Ru": 25.3, "Sn": 28.5}}, "structure": {"cell": {"a": 10.436, "b": 4.283, "c": 10.554, "beta": 114.6}, "sites": [["Sc", "4i", 0.0092, 0, 0.1739], ["Sc", "4i", 0.1796, 0, 0.6339], ["Ru", "4i", 0.284, 0, 0.1793], ["Sn", "4i", 0.3453, 0, 0.9518], ["Sn", "4i", 0.4567, 0, 0.612]], "relaxed_in": "r²SCAN", "starting_structure": "a guess, made by putting other elements into a known structure and scaling its cell"}, "ground_state": {"method": "r²SCAN", "program": "our DFT code", "energy_above_hull_meV_per_atom": 96, "magnetic_order": "none"}, "run_times": {"this_property": ["Our DFT code, r²SCAN single point with Bader charges (10 atoms, 480 k-points): 16 s on 16 vCPUs (AMD EPYC)."]}}